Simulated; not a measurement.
{"material": "amorphous Si₁₆Te₅₇.₁Se₂₆.₉", "family": "chalcogenide glasses", "design": {"Ge": 0, "As": 0, "Sb": 0, "Si": 16, "Ga": 0, "chalcogens": {"Te": 68, "Se": 32}}, "nominal_atomic_percent": {"Si": 16, "Te": 57.12, "Se": 26.88}, "method": "One small cell of this glass, which a learned potential quenched from the melt. r²SCAN-D3 in the DFT code relaxed the atoms without spin, in a cell whose volume the potential had set, and HSE06 was run on the result. A gap lies between a cell's highest filled and lowest empty levels at Γ. The gap without tail states leaves about four orbitals per hundred atoms out of each band. The formation energy is from the elements' crystals, with no correction. The quench is many orders of magnitude faster than any real melt's, and the glass has no hydrogen or pores, so a deposited film may be denser or lighter. This composition may crystallise or unmix when it is really melted. In tests r²SCAN-D3 lowered the potential's resting cells by 20 to 75 meV/atom, so the potential's structures are approximate.", "check_against_measurements": "None of these values has been checked against measurements.", "atoms_in_the_cell": {"Se": 22, "Si": 13, "Te": 47}, "shows_crystalline_order": false, "formation_energy_ev_per_atom": -0.043, "r2scan_gap_ev": 0.177, "r2scan_gap_without_tail_states_ev": 1.21, "hse06_gap_ev": 0.293, "hse06_gap_without_tail_states_ev": 1.608, "relaxation": {"converged": true, "steps": 31, "energy_change_ev": -2.826, "largest_force_left_ev_per_angstrom": 0.041}, "structure_from_the_learned_potential": {"cubic_cell_side_angstrom": 14.262, "positions_angstrom": {"Se": [[3.587, 13.278, 1.309], [6.293, 7.049, 9.56], [5.688, 6.613, 0.289], [8.123, 11.65, 2.04], [6.27, 4.923, 3.637], [13.023, 6.139, 3.187], [0.355, 0.899, 0.22], [1.519, 3.993, 1.782], [11.534, 8.027, 6.536], [12.679, 12.904, 4.067], [11.906, 10.63, 11.41], [9.585, 12.762, 9.053], [7.126, 8.401, 3.126], [8.553, 10.699, 12.563], [10.341, 2.309, 8.878], [12.758, 4.809, 14.185], [5.439, 10.343, 0.163], [1.201, 10.723, 2.941], [0.516, 11.821, 13.542], [4.879, 11.047, 4.011], [10.406, 7.2, 12.099], [4.731, 2.624, 8.99]], "Si": [[6.237, 10.35, 2.297], [11.197, 11.763, 5.417], [3.014, 12.088, 3.172], [12.129, 8.636, 12.567], [7.292, 11.685, 14.184], [10.691, 11.154, 13.289], [0.06, 5.672, 1.36], [1.91, 13.545, 14.036], [0.366, 11.905, 4.734], [5.578, 6.826, 2.542], [11.611, 4.862, 1.911], [13.398, 13.647, 13.242], [8.322, 13.645, 7.424]], "Te": [[6.218, 0.666, 3.701], [12.781, 4.257, 7.388], [13.233, 1.691, 6.522], [10.891, 9.417, 4.45], [2.243, 13.557, 5.08], [2.212, 2.193, 8.963], [4.864, 2.669, 0.289], [3.221, 7.324, 3.339], [4.029, 7.508, 5.984], [7.574, 5.029, 10.576], [11.418, 5.842, 10.133], [2.641, 8.727, 9.198], [2.406, 3.708, 5.537], [8.752, 3.996, 14.095], [4.015, 2.173, 2.902], [0.157, 7.714, 12.118], [11.332, 2.53, 2.892], [7.806, 14.067, 11.037], [6.811, 14.115, 13.669], [13.398, 7.606, 9.318], [9.108, 13.189, 5.06], [3.562, 10.271, 11.299], [3.375, 0.101, 12.122], [9.398, 6.0, 1.605], [5.283, 1.429, 6.184], [13.272, 14.261, 10.779], [12.08, 11.721, 7.758], [0.229, 2.58, 4.2], [0.891, 5.635, 6.903], [11.054, 13.467, 14.188], [1.268, 7.743, 0.57], [6.225, 10.326, 8.666], [1.322, 3.821, 11.001], [5.441, 3.429, 11.376], [3.511, 5.106, 0.158], [0.193, 10.491, 6.805], [8.87, 1.972, 1.699], [9.503, 1.986, 11.297], [11.598, 9.454, 0.65], [7.966, 9.74, 6.624], [6.125, 5.732, 6.072], [5.871, 12.968, 7.629], [2.674, 12.587, 10.138], [8.125, 1.921, 7.522], [3.831, 6.388, 10.091], [13.04, 2.718, 11.194], [9.374, 7.741, 7.911]]}}, "structure_relaxed_by_dft": {"cubic_cell_side_angstrom": 14.262, "positions_angstrom": {"Se": [[3.564, 12.891, 1.092], [6.697, 6.861, 8.949], [5.535, 6.5, 0.441], [8.079, 11.337, 2.325], [5.948, 4.708, 3.734], [13.234, 6.354, 3.301], [0.146, 0.484, 0.688], [1.409, 3.843, 1.761], [11.212, 7.906, 6.098], [12.698, 13.04, 4.039], [11.712, 10.578, 11.314], [9.396, 12.759, 8.924], [6.867, 8.135, 3.387], [8.543, 10.333, 12.847], [10.32, 2.106, 9.41], [12.763, 5.337, 14.256], [5.474, 10.042, 0.341], [1.099, 10.664, 2.894], [0.479, 11.571, 13.487], [4.762, 11.035, 4.057], [10.63, 6.957, 11.642], [4.605, 2.081, 9.128]], "Si": [[6.144, 10.098, 2.503], [11.196, 11.94, 5.384], [2.927, 12.005, 3.089], [12.175, 8.481, 12.246], [7.326, 11.398, 0.174], [10.729, 10.847, 13.364], [0.221, 5.808, 1.452], [1.755, 13.37, 14.066], [0.345, 11.951, 4.626], [5.283, 6.618, 2.712], [11.696, 5.236, 2.016], [13.244, 13.311, 13.598], [8.309, 13.958, 7.361]], "Te": [[6.394, 0.76, 3.317], [12.782, 4.586, 6.737], [13.132, 1.976, 7.585], [10.515, 9.63, 4.387], [2.237, 13.588, 4.909], [1.278, 2.221, 8.963], [4.738, 2.456, 14.093], [2.961, 7.329, 3.402], [3.914, 7.166, 6.187], [7.771, 4.792, 10.216], [11.646, 5.814, 9.273], [4.36, 9.513, 9.059], [2.343, 3.544, 5.604], [8.99, 4.43, 14.207], [4.108, 2.043, 2.482], [0.274, 7.8, 11.629], [11.405, 2.883, 3.005], [8.004, 13.692, 11.386], [6.886, 13.835, 13.979], [13.513, 7.858, 9.066], [9.407, 13.69, 5.082], [3.686, 10.879, 11.328], [2.992, 0.203, 12.102], [9.423, 6.26, 1.917], [5.635, 1.533, 5.892], [12.837, 14.174, 11.243], [12.098, 11.704, 7.715], [0.385, 2.773, 3.873], [1.273, 5.763, 6.876], [10.936, 13.021, 0.319], [1.686, 7.633, 0.595], [6.955, 10.87, 9.072], [0.663, 3.664, 11.214], [5.221, 3.8, 10.788], [3.571, 5.037, 13.999], [14.24, 10.367, 6.517], [9.238, 2.11, 1.426], [8.967, 2.024, 11.629], [11.935, 9.088, 0.412], [7.845, 9.905, 6.675], [6.238, 5.649, 6.172], [5.852, 13.338, 7.239], [2.113, 12.795, 10.107], [8.403, 2.215, 7.68], [4.402, 6.742, 10.225], [12.538, 2.444, 12.127], [9.459, 8.042, 8.039]]}}, "run_times": ["a learned potential's quench at 0.5 K/ps in LAMMPS, 4 melts to a run, 4 runs (399 to 401 atoms): 5,799 to 6,095 s each on 4 vCPUs (AMD EPYC).", "a learned potential's quench of 6 small cells in LAMMPS (81 atoms): 254 s on 4 vCPUs (AMD EPYC).", "r²SCAN-D3 relaxation, 6 runs (79 to 82 atoms): 278 to 534 s each on 16 vCPUs (AMD EPYC).", "r²SCAN-D3 single point, 6 runs (79 to 82 atoms): 10 to 19 s each on 16 vCPUs (AMD EPYC).", "HSE06 single point, 6 runs (79 to 82 atoms): 35 to 66 s each on 16 vCPUs (AMD EPYC)."]}